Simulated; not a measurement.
{"material": "R-3 BaSnF₆(10-10) on I4/mcm Ba₃SiO₅(001)", "family": "junctions of semiconductors and insulators", "design": {"substrate": "Ba3SiO5", "film": "BaSnF6", "fit": 1}, "method": "One abrupt interface between two stoichiometric slabs in vacuum, at 0 K, with the film strained to the substrate. Indices are on the axes of each space group's standard setting. Each crystal was relaxed beforehand in r²SCAN+rVV10 in VASP. The learned potential PET-MAD ranked its faces and endings, and with D3 chose the arrangement, and but for magnetic metals and some other magnets set the film's thinning and inner displacements and each slab's far face, which DFT holds as they are. r²SCAN+rVV10 in our DFT code (PAW, 480 eV, dipole correction) relaxed up to 6 Å on each side of the interface, and the same atoms of each slab alone, for up to three pairs of endings. The values are those of the pair with the highest work of separation less the cost of its two cuts, which is the potential's less what the bare slabs gain in DFT. Band edges are those of the unstrained bulk crystals in HSE06, plus any spin–orbit shift from r²SCAN in VASP, lined up by the atoms' potentials in each slab's middle, and followed to the interface along any field there.", "check_against_measurements": {"summary": "The valence offsets were compared with published measurements on 103 pairs, whatever face was measured, and the conduction offsets on 40, many of them derived from measured gaps. They were 0.91 and 0.93 eV off (root mean square). Half of the valence offsets were within 0.38 eV, but 19 missed by over 1 eV, and the worst by 3.9 eV. Sorted afterwards, those with a face that is said to be made neutral by a partly filled plane, or with a warning of a field, did no better than predicting no change, and those with a gap of over 6 eV were about 1.2 eV off. The work and the dipole are unchecked. About a fifth of the library was added after this comparison: most of its magnets, ordered alloys and semimetals, every crystal of over 24 atoms, and those with Pr, Nd or a noble gas.", "properties": {"valence offset": {"bar": "missed, with a mean error in a change of 0.92 eV, against a bar of 0.35 and 1.76 for predicting no change", "least_change_taken_as_resolved": "0.95 eV"}, "conduction offset": {"bar": "missed, with a mean error in a change of 0.70 eV, against a bar of 0.35 and 1.42 for predicting no change", "least_change_taken_as_resolved": "0.95 eV"}}}, "known_limit": "Our DFT code often warns that a k-mesh, which is shifted off Γ, lacks the crystal's symmetry. For 107 bulk crystals with that warning, the HSE06 gaps were within 0.1 eV of VASP's. Its effect on the slabs is untested.", "warnings": ["Nothing tests how far the two crystals would react in time, or whether this interface could be grown. Other faces, endings or oxygen contents can give very different values."], "caution": "Some of these results are doubtful; see the notes after them.", "substrate": {"formula": "Ba3SiO5", "space_group": "I4/mcm", "lattice_lengths_A": [7.252, 7.252, 11.241], "face": "(001)", "cells_in_the_ending": 1, "outer_planes_before_relaxing": "Ba₂O, O₄ at 1.8 Å, Ba₂Si₂ at 2.8 Å (the cut goes through a plane of Ba₄O₂, and leaves it partly filled, with Ba₂O)", "on_the_relaxed_bare_face": "each element's outermost atom lies at a depth of 0.0 Å for O, 0.1 Å for Ba and 2.6 Å for Si", "hse06_gap_eV": 4.94, "r2scan_rvv10_gap_without_spin_orbit_coupling_eV": 3.93, "spin_orbit_coupling_included": true, "bare_ionisation_energy_eV": 2.91, "bare_electron_affinity_eV": -2.03}, "film": {"formula": "BaSnF6", "space_group": "R-3", "lattice_lengths_A": [7.32, 7.32, 7.318], "face": "(10-10)", "cells_in_the_ending": 1, "outer_planes_before_relaxing": "F, F at 0.4 Å, F at 1.1 Å, BaSn at 1.5 Å (the cut goes through a plane of F₂, and leaves it partly filled, with F)", "on_the_relaxed_bare_face": "each element's outermost atom lies at a depth of 0.0 Å for F, 1.4 Å for Sn and 1.6 Å for Ba", "note": "The lattice lengths are the unstrained crystal's, and the bare levels the strained film's.", "hse06_gap_eV": 7.75, "r2scan_rvv10_gap_without_spin_orbit_coupling_eV": 6.27, "spin_orbit_coupling_included": true, "bare_ionisation_energy_eV": 11.16, "bare_electron_affinity_eV": 3.41}, "fit": "1 cell of BaSnF₆(10-10) on 1 of Ba₃SiO₅(001), with [0001] along [100], in 52.6 Å² and 144 atoms; the film is strained by −0.9% and −0.9% in the plane and +1.0% along its normal", "values": {"valence_offset_eV": -6.04, "conduction_offset_eV": -3.23, "work_of_separation_J_per_m2": 0.76, "shortest_distance_across_A": 2.35, "interface_dipole_eV": 2.21, "alignment": "staggered (type II), with the lower conduction edge in BaSnF₆ and the higher valence edge in Ba₃SiO₅"}, "standard_errors": {}, "definitions": {"valence_offset_eV": "The film's valence edge less the substrate's.", "conduction_offset_eV": "The film's conduction edge less the substrate's.", "work_of_separation_J_per_m2": "The energy to part the interface into two relaxed slabs, with the film still strained.", "shortest_distance_across_A": "The shortest distance between an atom of the substrate and one of the film.", "interface_dipole_eV": "How far joining raises the film's levels against the substrate's, from where a common vacuum level puts them."}, "search": ["the learned potential PET-MAD, with D3's dispersion, relaxed 32 placings, and has a work of separation of 0.95 J/m² for this one", "Ba₃SiO₅ ends, before relaxing and in one cell of its face, in Ba₂O, O₄ at 1.8 Å, Ba₂Si₂ at 2.8 Å (the cut goes through a plane of Ba₄O₂, and leaves it partly filled, with Ba₂O)", "BaSnF₆ ends, before relaxing and in one cell of its face, in F, F at 0.4 Å, F at 1.1 Å, BaSn at 1.5 Å (the cut goes through a plane of F₂, and leaves it partly filled, with F)"], "other_endings": [], "bonding": "shortest distance across 2.35 Å (Ba–O, the film's atom first); contacts within 1.17 times their covalent radii and 0.7 Å of both atoms' shortest: Ba–O 1.9 per nm² at 2.35 Å, F–Ba 9.5 per nm² at 2.74–3.03 Å", "structure": {"cell_A": [[7.252, 0.0, 0.0], [0.0, 7.252, 0.0], [0.0, 0.0, 57.6]], "symbols": "Ba Ba O O O O O Ba Ba Si Si O O O O Ba Ba Ba Ba O O O O O O Ba Ba Si Si O O O O Ba Ba Ba Ba O O O O O O Ba Ba Si Si O O O O Ba Ba Ba Ba O O O O O O Ba Ba Si Si O O O O Ba Ba O F F F Ba Sn F F F F F F Ba Sn F F F F F F Ba Sn F F F F F F Ba Sn F F F F F F Ba Sn F F F F F F Ba Sn F F F F F F Ba Sn F F F F F F Ba Sn F F F F F F Ba Sn F F F", "substrate_atoms": 72, "positions_from_the_learned_potential_A": [[6.09, 1.93, 7.0], [1.16, 5.32, 7.0], [7.24, 7.24, 6.94], [4.51, 1.06, 8.71], [6.27, 4.45, 8.6], [2.74, 6.19, 8.69], [0.99, 2.77, 8.62], [0.0, 0.0, 9.72], [3.63, 3.63, 9.67], [0.0, 3.62, 9.6], [3.63, 7.25, 9.58], [6.38, 2.66, 10.61], [4.6, 6.38, 10.6], [0.88, 4.6, 10.6], [2.65, 0.86, 10.61], [2.31, 5.93, 12.41], [4.94, 1.32, 12.41], [1.32, 2.31, 12.41], [5.93, 4.94, 12.41], [3.63, 3.63, 12.41], [0.0, 0.0, 12.41], [0.93, 4.55, 14.24], [2.7, 0.93, 14.24], [6.32, 2.7, 14.24], [4.55, 6.32, 14.24], [3.63, 3.63, 15.22], [0.0, 0.0, 15.22], [3.63, 0.0, 15.22], [0.0, 3.63, 15.22], [2.7, 6.32, 16.21], [0.93, 2.7, 16.21], [4.55, 0.93, 16.21], [6.32, 4.55, 16.21], [5.93, 2.31, 18.03], [1.32, 4.94, 18.03], [4.94, 5.93, 18.03], [2.31, 1.32, 18.03], [0.0, 0.0, 18.03], [3.63, 3.63, 18.03], [4.55, 0.93, 19.86], [6.32, 4.55, 19.86], [2.7, 6.32, 19.86], [0.93, 2.7, 19.86], [0.0, 0.0, 20.84], [3.63, 3.63, 20.84], [0.0, 3.63, 20.84], [3.63, 0.0, 20.84], [6.32, 2.7, 21.83], [4.55, 6.32, 21.83], [0.93, 4.55, 21.83], [2.7, 0.93, 21.83], [2.28, 5.91, 23.73], [4.96, 1.32, 23.65], [1.29, 2.31, 23.72], [5.93, 4.93, 23.68], [3.59, 3.59, 23.71], [0.03, 0.04, 23.59], [0.69, 4.67, 25.44], [2.68, 0.89, 25.46], [6.3, 2.69, 25.62], [4.67, 6.44, 25.24], [3.61, 3.34, 26.48], [7.24, 0.05, 26.49], [3.67, 7.15, 26.35], [7.22, 3.71, 26.57], [2.83, 5.98, 27.1], [1.08, 2.87, 27.43], [4.6, 0.74, 27.38], [6.31, 4.62, 27.61], [4.44, 5.98, 29.13], [0.75, 4.08, 29.85], [2.47, 5.57, 30.47], [4.92, 0.01, 50.66], [2.22, 1.38, 50.3], [2.3, 6.14, 49.57], [7.23, 0.26, 49.06], [3.57, 0.37, 49.28], [4.82, 1.86, 48.81], [2.52, 3.55, 48.46], [7.19, 4.97, 48.23], [4.76, 6.44, 48.16], [2.45, 0.77, 47.67], [7.25, 2.44, 47.54], [4.78, 3.93, 47.01], [1.21, 3.95, 47.09], [2.36, 5.48, 46.62], [7.24, 7.13, 46.38], [4.84, 1.39, 46.01], [2.37, 2.89, 45.87], [7.19, 4.32, 45.61], [4.8, 6.08, 45.28], [2.42, 0.34, 44.92], [6.03, 0.31, 44.87], [0.05, 1.77, 44.49], [4.82, 3.49, 44.25], [2.43, 5.03, 43.88], [7.22, 6.46, 43.75], [4.82, 0.75, 43.38], [2.36, 2.47, 43.13], [7.24, 3.94, 42.75], [3.62, 3.94, 42.75], [4.88, 5.4, 42.36], [2.41, 7.12, 42.12], [0.01, 1.41, 41.75], [4.8, 2.84, 41.62], [2.41, 4.38, 41.24], [7.19, 6.09, 41.0], [4.82, 0.31, 40.62], [1.2, 0.31, 40.61], [2.47, 1.77, 40.22], [7.24, 3.49, 39.98], [4.85, 5.03, 39.61], [2.38, 6.46, 39.48], [7.24, 0.75, 39.11], [4.77, 2.47, 38.87], [2.41, 3.94, 38.48], [6.03, 3.94, 38.48], [0.05, 5.4, 38.09], [4.82, 7.12, 37.85], [2.43, 1.41, 37.48], [7.22, 2.84, 37.35], [4.82, 4.38, 36.98], [2.42, 6.05, 36.67], [0.01, 0.3, 36.42], [3.63, 0.32, 36.36], [4.86, 1.82, 35.96], [2.42, 3.44, 35.6], [0.01, 4.98, 35.24], [4.86, 6.54, 35.19], [2.42, 0.73, 34.85], [7.23, 2.37, 34.51], [4.83, 4.0, 34.34], [1.2, 3.86, 34.11], [2.45, 5.35, 33.79], [0.01, 7.12, 33.38], [4.93, 1.59, 33.14], [2.37, 2.86, 32.87], [7.2, 4.3, 32.63], [4.84, 6.13, 32.38], [2.38, 0.11, 32.13], [6.01, 0.44, 31.98], [0.08, 1.77, 31.37], [6.82, 6.53, 30.59], [4.63, 0.96, 30.64]], "relaxed_positions_A": [[6.09, 1.93, 7.0], [1.16, 5.32, 7.0], [7.24, 7.24, 6.94], [4.51, 1.06, 8.71], [6.27, 4.45, 8.6], [2.74, 6.19, 8.69], [0.99, 2.77, 8.62], [0.0, 0.0, 9.72], [3.63, 3.63, 9.67], [0.0, 3.62, 9.6], [3.63, 7.25, 9.58], [6.38, 2.66, 10.61], [4.6, 6.38, 10.6], [0.88, 4.6, 10.6], [2.65, 0.86, 10.61], [2.31, 5.93, 12.41], [4.94, 1.32, 12.41], [1.32, 2.31, 12.41], [5.93, 4.94, 12.41], [3.63, 3.63, 12.41], [0.0, 0.0, 12.41], [0.93, 4.55, 14.24], [2.7, 0.93, 14.24], [6.32, 2.7, 14.24], [4.55, 6.32, 14.24], [3.63, 3.63, 15.22], [0.0, 0.0, 15.22], [3.63, 0.0, 15.22], [0.0, 3.63, 15.22], [2.7, 6.32, 16.21], [0.93, 2.7, 16.21], [4.55, 0.93, 16.21], [6.32, 4.55, 16.21], [5.93, 2.31, 18.03], [1.32, 4.94, 18.03], [4.94, 5.93, 18.03], [2.31, 1.32, 18.03], [0.0, 0.0, 18.03], [3.63, 3.63, 18.03], [4.55, 0.93, 19.86], [6.32, 4.55, 19.86], [2.7, 6.32, 19.86], [0.93, 2.7, 19.86], [0.0, 0.0, 20.84], [3.63, 3.63, 20.84], [0.0, 3.63, 20.84], [3.63, 0.0, 20.84], [6.32, 2.7, 21.83], [4.55, 6.32, 21.83], [0.93, 4.55, 21.83], [2.7, 0.93, 21.83], [2.3, 5.91, 23.71], [4.95, 1.3, 23.63], [1.28, 2.32, 23.68], [5.93, 4.92, 23.67], [3.59, 3.58, 23.78], [0.02, 0.04, 23.7], [0.73, 4.64, 25.45], [2.68, 0.88, 25.48], [6.28, 2.7, 25.64], [4.66, 6.42, 25.29], [3.6, 3.36, 26.43], [7.26, 0.06, 26.42], [3.66, 7.16, 26.37], [7.22, 3.69, 26.56], [2.81, 6.0, 27.16], [1.06, 2.84, 27.45], [4.57, 0.74, 27.43], [6.34, 4.61, 27.63], [4.51, 5.97, 29.07], [0.78, 4.07, 29.73], [2.54, 5.51, 30.5], [4.9, 0.02, 50.61], [2.21, 1.39, 50.25], [2.28, 6.16, 49.52], [7.22, 0.27, 49.01], [3.55, 0.38, 49.23], [4.81, 1.87, 48.76], [2.51, 3.56, 48.41], [7.18, 4.98, 48.18], [4.75, 6.46, 48.11], [2.43, 0.79, 47.62], [7.23, 2.46, 47.49], [4.76, 3.95, 46.96], [1.19, 3.96, 47.03], [2.35, 5.49, 46.57], [7.22, 7.14, 46.33], [4.83, 1.41, 45.96], [2.36, 2.91, 45.82], [7.17, 4.33, 45.56], [4.78, 6.09, 45.23], [2.4, 0.35, 44.87], [6.02, 0.32, 44.82], [0.03, 1.79, 44.44], [4.81, 3.51, 44.2], [2.42, 5.05, 43.83], [7.2, 6.48, 43.7], [4.81, 0.77, 43.32], [2.34, 2.48, 43.08], [7.23, 3.95, 42.7], [3.6, 3.95, 42.69], [4.87, 5.41, 42.3], [2.39, 7.13, 42.07], [-0.0, 1.42, 41.69], [4.79, 2.85, 41.56], [2.39, 4.39, 41.19], [7.17, 6.11, 40.95], [4.81, 0.33, 40.56], [1.18, 0.32, 40.56], [2.45, 1.79, 40.17], [7.23, 3.51, 39.93], [4.83, 5.05, 39.56], [2.37, 6.48, 39.43], [7.23, 0.77, 39.06], [4.76, 2.48, 38.82], [2.39, 3.95, 38.43], [6.02, 3.95, 38.43], [0.03, 5.41, 38.04], [4.81, 7.13, 37.8], [2.42, 1.42, 37.43], [7.2, 2.85, 37.3], [4.81, 4.39, 36.92], [2.41, 6.08, 36.68], [0.01, 0.3, 36.28], [3.62, 0.34, 36.3], [4.85, 1.84, 35.94], [2.4, 3.47, 35.61], [0.0, 4.99, 35.24], [4.87, 6.55, 35.18], [2.4, 0.74, 34.81], [7.23, 2.4, 34.52], [4.82, 4.01, 34.23], [1.2, 3.88, 34.1], [2.44, 5.4, 33.82], [0.01, 7.14, 33.43], [4.94, 1.58, 33.18], [2.41, 2.88, 32.92], [7.2, 4.33, 32.64], [4.85, 6.14, 32.45], [2.35, 0.07, 32.0], [6.01, 0.43, 32.01], [0.07, 1.78, 31.42], [6.87, 6.52, 30.67], [4.65, 0.93, 30.67]], "largest_force_eV_per_A": 0.02}, "notes_on_the_results": {"warnings": ["Alone, the slab of Ba₃SiO₅ has states deep in its gap, as a face that isn't fully reconstructed does. Its bare levels, the dipole and the work may therefore be far from a real surface's, and so may the line-up where the crystals hardly bond.", "BaSnF₆'s bare levels, and so the dipole, are those of its partly filled plane, and may be far from a real surface's. So may the line-up, where the crystals hardly bond.", "The joined cell has rearranged, moving an atom of Ba in Ba₃SiO₅ by 3.2 Å, and another search could end elsewhere."]}, "run_times": ["structure search with the learned potential PET-MAD and D3 (144 atoms): 575 s on 16 vCPUs (Intel Xeon).", "r²SCAN+rVV10 potentials and edges of a bulk crystal in our DFT code, 2 runs (8 to 18 atoms): 6 to 9 s each on 16 vCPUs (AMD EPYC).", "HSE06 band edges of a bulk crystal in our DFT code, 2 runs (8 to 18 atoms): 8 to 22 s each on 16 vCPUs (AMD EPYC, Intel Xeon).", "r²SCAN+rVV10 relaxation of a slab in our DFT code, 3 runs (72 to 144 atoms): 35 to 284 s each on 16 vCPUs (AMD EPYC, Intel Xeon).", "r²SCAN+rVV10 single point of a slab in our DFT code, 3 runs (72 to 144 atoms): 65 to 287 s each on 16 vCPUs (AMD EPYC, Intel Xeon)."]}